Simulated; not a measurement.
{"formula": "BaCaTa2O7", "space_group": "Immm", "property": "effective masses", "method": {"name": "r²SCAN without spin–orbit coupling or phonons, as the bare bands' conductivity masses, averaged over each edge's carriers at 300 K", "program": "The DFT code and BoltzTraP2 26.3.1", "known_error": "In our tests against HSE06 with spin–orbit coupling, r²SCAN's mean masses were 8% off for the electrons of 12 semiconductors and 13% off for the holes of nine, which were mostly too light."}, "notes": ["A carrier's mass is the harmonic mean over directions.", "The distance to the next band is the least at one k-point, among the states within 0.1 eV of the edge.", "Values are capped at 50 mₑ. A heavier mass is only rough, and the interpolation's noise can make it far too light.", "Coordinates of k are in the reciprocal axes of the conventional cell.", "The remaining notes are on the crystal's structure and ground state.", "The gap in r²SCAN is typically 20 to 30% too narrow, by our tests."], "structure": {"cell": {"a": 3.967, "b": 7.741, "c": 20.136}, "sites": [["Ba", "4i", 0, 0, 0.2404], ["Ca", "2a", 0, 0, 0], ["Ca", "2d", 0.5, 0, 0.5], ["Ta", "8l", 0, 0.2514, 0.3998], ["O", "4h", 0, 0.1864, 0.5], ["O", "4i", 0, 0, 0.3824], ["O", "4j", 0.5, 0, 0.0709], ["O", "8l", 0, 0.2441, 0.087], ["O", "8l", 0, 0.3029, 0.3094]], "relaxed_in": "r²SCAN", "starting_structure": "a guess, made by putting other elements into another crystal's structure, and relaxing or resizing it with learned potentials"}, "values": {"electron_mass_mₑ": 0.59, "electron_masses_by_direction_mₑ": {"along b": 0.37, "along a": 0.41, "along c": "over 50"}, "electron_density_of_states_mass_mₑ": 1.4, "effective_density_of_conduction_states_at_300_K_per_cm3": 4.1e+19, "conduction_bottom_at": "zone-boundary point k = (0, 0, 1)", "distance_to_the_next_conduction_band_eV": 0.08, "hole_mass_mₑ": 2.2, "hole_masses_by_direction_mₑ": {"along a": 0.74, "along b": 42, "along c": "over 50"}, "hole_density_of_states_mass_mₑ": 5.5, "effective_density_of_valence_states_at_300_K_per_cm3": 3.3e+20, "valence_top_at": "zone-boundary point k = (0.5, 0, 0.5)", "distance_to_the_next_valence_band_eV": 0.11}, "ground_state": {"method": "r²SCAN", "program": "dft", "energy_above_hull_meV_per_atom": 0, "magnetic_order": "none"}, "notes_on_the_results": {"notes": ["Electrons, whose edge lies at the zone-boundary point k = (0, 0, 1): 0.37 mₑ along b, 0.41 along a and 3600 along c, with a harmonic mean of 0.59. Their density-of-states mass, with all bands and valleys, is 1.40 mₑ. At the edge's own wavevector, the next band lies 0.09 eV higher. Among the states within 0.1 eV of the edge, that vertical distance falls to about 0.08 eV.", "Holes, whose edge lies at the zone-boundary point k = (0.5, 0, 0.5): 0.74 mₑ along a, 42.2 along b and 700 along c, with a harmonic mean of 2.19. Their density-of-states mass, with all bands and valleys, is 5.53 mₑ. At the edge's own wavevector, the next band lies 0.22 eV lower. Among the states within 0.1 eV of the edge, that vertical distance falls to about 0.11 eV."]}, "run_times": {"this_property": ["r²SCAN single point with band energies, 5 runs (22 atoms, 36 k-points): from 11 s (bands at 48 k-points) to 25 s (bands at 320 k-points) on 16 vCPUs (AMD EPYC), summing to 92 s.", "r²SCAN single point with band energies (22 atoms, 36 k-points, bands at 2 k-points): 17 s on 4 vCPUs (AMD EPYC).", "BoltzTraP2, band interpolation and Boltzmann transport (22 atoms, 5 bands, 424 irreducible k-points): 5 s on 4 vCPUs (AMD EPYC).", "Together these used 26 vCPU-minutes."]}}